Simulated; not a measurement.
{"formula": "Y3Ru2Si3", "space_group": "Cmcm", "property": "plasma frequency and Fermi velocity", "method": {"name": "r²SCAN", "program": "The DFT code and BoltzTraP2 26.3.1", "known_error": "In our tests on 28 metals, its plasma frequencies missed the measured ones by 13% in the median and were mostly too high, most of all in the magnets Fe and FeSn, at 1.7 and 2.6 times the measured."}, "notes": ["BoltzTraP2 interpolated the bands from 350 irreducible k-points. The sums over the Fermi surface are at 300 K, without spin–orbit coupling. The plasma frequency is Drude's, unscreened. All electrons are taken to have one mean free path λ, which isn't calculated. Correlations that make electrons heavier are left out."], "structure": {"cell": {"a": 4.171, "b": 10.724, "c": 13.792}, "sites": [["Y", "4c", 0, 0.1412, 0.25], ["Y", "8f", 0, 0.422, 0.1136], ["Ru", "8f", 0, 0.2865, 0.5805], ["Si", "4c", 0, 0.8278, 0.25], ["Si", "8f", 0, 0.121, 0.0389]], "relaxed_in": "r²SCAN", "starting_structure": "a guess, made by putting other elements into a known structure and scaling its cell"}, "values": {"plasma_frequency_eV": 2.25, "rms_fermi_velocity_1e5_m_per_s": 3.1, "resistivity_times_mean_free_path_1e-16_ohm_m2": 32.5, "lowest_plasma_frequency_eV": 1.78, "highest_plasma_frequency_eV": 2.9, "resistivity_times_mean_free_path_along_best_axis_1e-16_ohm_m2": 21.2, "resistivity_times_mean_free_path_along_worst_axis_1e-16_ohm_m2": 46.4}, "ground_state": {"method": "r²SCAN", "program": "dft", "energy_above_hull_meV_per_atom": 0, "magnetic_order": "none"}, "notes_on_the_results": {"notes": ["The plasma frequency is 2.90 eV along a, 1.91 along c and 1.78 along b, with a root mean square of 2.25. On their own k-mesh, these sums have 0.39 states per eV and atom at the Fermi level.", "The resistivity times λ is 21.2 × 10⁻¹⁶ Ω m² along a, 42.4 along c and 46.4 along b, with a harmonic mean of 32.5."]}, "run_times": {"this_property": ["r²SCAN single point with band energies, 5 runs (16 atoms, 180 k-points): from 15 s (bands at 60 k-points) to 35 s (bands at 320 k-points) on 16 vCPUs (AMD EPYC), summing to 2.0 min.", "BoltzTraP2, band interpolation and Boltzmann transport, 3 runs (16 atoms, 8 bands): from 2 s (60 irreducible k-points) to 3 s (350 irreducible k-points) on 4 vCPUs (AMD EPYC), summing to 7 s.", "Together these used 32 vCPU-minutes."]}}